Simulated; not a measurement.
{"material": "Pmc2₁ AlGaN₂(010) [wurtzite (10-10)] on C2/m As₂Te₃(100)", "family": "junctions of semiconductors and insulators", "design": {"substrate": "As2Te3", "film": "AlGaN2", "fit": 1}, "method": "One abrupt interface between two stoichiometric slabs in vacuum, at 0 K, with the film strained to the substrate. Indices are on the axes of each space group's standard setting. Each crystal was relaxed beforehand in r²SCAN+rVV10 in VASP. The learned potential PET-MAD ranked its faces and endings, and with D3 chose the arrangement, and but for magnetic metals and some other magnets set the film's thinning and inner displacements and each slab's far face, which DFT holds as they are. r²SCAN+rVV10 in our DFT code (PAW, 480 eV, dipole correction) relaxed up to 6 Å on each side of the interface, and the same atoms of each slab alone, for up to three pairs of endings. The values are those of the pair with the highest work of separation less the cost of its two cuts, which is the potential's less what the bare slabs gain in DFT. Band edges are those of the unstrained bulk crystals in HSE06, plus any spin–orbit shift from r²SCAN in VASP, lined up by the atoms' potentials in each slab's middle, and followed to the interface along any field there.", "check_against_measurements": {"summary": "The valence offsets were compared with published measurements on 103 pairs, whatever face was measured, and the conduction offsets on 40, many of them derived from measured gaps. They were 0.91 and 0.93 eV off (root mean square). Half of the valence offsets were within 0.38 eV, but 19 missed by over 1 eV, and the worst by 3.9 eV. Sorted afterwards, those with a face that is said to be made neutral by a partly filled plane, or with a warning of a field, did no better than predicting no change, and those with a gap of over 6 eV were about 1.2 eV off. The work and the dipole are unchecked. About a fifth of the library was added after this comparison: most of its magnets, ordered alloys and semimetals, every crystal of over 24 atoms, and those with Pr, Nd or a noble gas.", "properties": {"valence offset": {"bar": "missed, with a mean error in a change of 0.92 eV, against a bar of 0.35 and 1.76 for predicting no change", "least_change_taken_as_resolved": "0.95 eV"}, "conduction offset": {"bar": "missed, with a mean error in a change of 0.70 eV, against a bar of 0.35 and 1.42 for predicting no change", "least_change_taken_as_resolved": "0.95 eV"}}}, "known_limit": "Our DFT code often warns that a k-mesh, which is shifted off Γ, lacks the crystal's symmetry. For 107 bulk crystals with that warning, the HSE06 gaps were within 0.1 eV of VASP's. Its effect on the slabs is untested.", "warnings": ["Spin–orbit coupling may close or invert As₂Te₃'s gap, which these edges don't allow for, so they may be out by a few tenths of an eV.", "Under this face, AlGaN₂'s ordered cell has planes with unlike shares of Ga and Al, where a random alloy's are alike. So its bare levels and the values belong to this ordering and ending, and needn't be the alloy's.", "AlGaN₂ is a small ordered cell, which stands for a crystal whose mixed atoms are usually disordered. Its gap and band edges may differ from a random one's by a few tenths of an eV.", "Nothing tests how far the two crystals would react in time, or whether this interface could be grown. Other faces, endings or oxygen contents can give very different values."], "substrate": {"formula": "As2Te3", "space_group": "C2/m", "lattice_lengths_A": [14.653, 4.022, 10.022], "face": "(100)", "cells_in_the_ending": 1, "outer_planes_before_relaxing": "Te, AsTe at 1.3 Å, AsTe at 2.6 Å", "on_the_relaxed_bare_face": "each element's outermost atom lies at a depth of 0.0 Å for Te and 1.2 Å for As", "hse06_gap_eV": 0.67, "r2scan_rvv10_gap_without_spin_orbit_coupling_eV": 0.57, "spin_orbit_coupling_included": true, "bare_ionisation_energy_eV": 4.88, "bare_electron_affinity_eV": 4.22}, "film": {"formula": "AlGaN2", "space_group": "Pmc2_1", "lattice_lengths_A": [3.141, 5.435, 5.088], "face": "(010)", "cells_in_the_ending": 1, "outer_planes_before_relaxing": "GaN, AlN at 0.9 Å, AlN at 2.7 Å", "on_the_relaxed_bare_face": "each element's outermost atom lies at a depth of 0.0 Å for N, 0.2 Å for Ga and 0.7 Å for Al", "note": "The lattice lengths are the unstrained crystal's, and the bare levels the strained film's.", "hse06_gap_eV": 4.39, "r2scan_rvv10_gap_without_spin_orbit_coupling_eV": 3.55, "spin_orbit_coupling_included": true, "bare_ionisation_energy_eV": 6.85, "bare_electron_affinity_eV": 2.46}, "fit": "5 cells of AlGaN₂(010) on 2 of As₂Te₃(100), with [201] along [010], in 80.6 Å² and 240 atoms; the film is strained by +1.5% and −0.6% in the plane and −0.1% along its normal", "values": {"valence_offset_eV": -1.46, "conduction_offset_eV": 2.26, "work_of_separation_J_per_m2": 0.35, "shortest_distance_across_A": 2.7, "interface_dipole_eV": 0.51, "alignment": "straddling (type I), with the lower conduction edge in As₂Te₃ and the higher valence edge in As₂Te₃"}, "standard_errors": {}, "definitions": {"valence_offset_eV": "The film's valence edge less the substrate's.", "conduction_offset_eV": "The film's conduction edge less the substrate's.", "work_of_separation_J_per_m2": "The energy to part the interface into two relaxed slabs, with the film still strained.", "shortest_distance_across_A": "The shortest distance between an atom of the substrate and one of the film.", "interface_dipole_eV": "How far joining raises the film's levels against the substrate's, from where a common vacuum level puts them."}, "search": ["the learned potential PET-MAD, with D3's dispersion, relaxed 32 placings, and has a work of separation of 0.37 J/m² for this one", "As₂Te₃ ends, before relaxing and in one cell of its face, in Te, AsTe at 1.3 Å, AsTe at 2.6 Å", "AlGaN₂ ends, before relaxing and in one cell of its face, in GaN, AlN at 0.9 Å, AlN at 2.7 Å", "AlGaN₂'s indices are on its ordered cell's axes, and its (010) is the (10-10) face of its parent wurtzite"], "other_endings": [], "bonding": "shortest distance across 2.70 Å (Ga–Te, the film's atom first); contacts within 1.17 times their covalent radii and 0.7 Å of both atoms' shortest: Ga–Te 2.5 per nm² at 2.70–3.01 Å", "structure": {"cell_A": [[-8.043, 0.0, 0.0], [-4.022, -10.022, 0.0], [0.0, 0.0, 64.0]], "symbols": "Te As Te As Te Te As Te As Te Te As Te As Te Te As Te As Te Te As Te As Te Te As Te As Te Te As Te As Te Te As Te As Te Te As Te As Te Te As Te As Te Te As Te As Te Te As Te As Te Te As Te As Te Te As Te As Te Te As Te As Te Te As Te As Te Ga N Al N N Al N Ga Ga N Al N N Al N Ga Ga N Al N N Al N Ga Ga N Al N N Al N Ga Ga N Al N N Al N Ga Ga N Al N N Al N Ga Ga N Al N N Al N Ga Ga N Al N N Al N Ga Ga N Al N N Al N Ga Ga N Al N N Al N Ga Ga N Al N N Al N Ga Ga N Al N N Al N Ga Ga N Al N N Al N Ga Ga N Al N N Al N Ga Ga N Al N N Al N Ga Ga N Al N N Al N Ga Ga N Al N N Al N Ga Ga N Al N N Al N Ga Ga N Al N N Al N Ga Ga N Al N N Al N Ga", "substrate_atoms": 80, "positions_from_the_learned_potential_A": [[-6.03, -4.89, 6.85], [-8.04, -3.52, 8.05], [-4.03, -8.19, 8.26], [-6.04, -6.54, 9.39], [-6.04, -1.24, 9.7], [-4.02, -4.66, 10.41], [-8.05, -9.42, 10.72], [-6.04, -7.76, 11.84], [-6.03, -2.47, 12.02], [-8.04, -1.06, 13.23], [-4.02, -5.41, 14.22], [-6.03, -4.0, 15.42], [-6.03, -8.72, 15.6], [-4.02, -7.07, 16.71], [-4.02, -1.84, 16.98], [-6.03, -5.22, 17.77], [-6.03, -10.01, 18.04], [-4.02, -8.36, 19.14], [-4.02, -3.06, 19.32], [-6.03, -1.66, 20.53], [-6.03, -6.0, 21.52], [-8.04, -4.59, 22.73], [-4.02, -9.32, 22.9], [-6.03, -7.67, 24.01], [-6.03, -2.43, 24.28], [-4.02, -5.81, 25.07], [-8.04, -0.58, 25.34], [-6.03, -8.95, 26.45], [-6.03, -3.65, 26.62], [-8.04, -2.25, 27.83], [-4.02, -6.59, 28.82], [-6.05, -5.21, 30.02], [-6.0, -9.85, 30.11], [-4.08, -8.3, 31.33], [-4.0, -2.97, 31.45], [-6.05, -6.4, 32.4], [-6.03, -1.12, 32.58], [-4.03, -9.56, 33.82], [-3.96, -4.31, 33.71], [-5.94, -3.01, 35.0], [-2.01, -4.89, 6.85], [-4.02, -3.52, 8.05], [-8.05, -8.19, 8.26], [-10.06, -6.54, 9.39], [-2.02, -1.24, 9.7], [-8.05, -4.66, 10.41], [-4.03, -9.42, 10.72], [-10.06, -7.76, 11.84], [-2.01, -2.47, 12.02], [-4.02, -1.06, 13.23], [-8.04, -5.41, 14.22], [-2.01, -4.0, 15.42], [-10.05, -8.72, 15.6], [-8.04, -7.07, 16.71], [-8.04, -1.84, 16.98], [-10.05, -5.22, 17.77], [-10.05, -10.01, 18.04], [-8.04, -8.36, 19.14], [-8.04, -3.06, 19.32], [-2.01, -1.66, 20.53], [-10.05, -6.0, 21.52], [-4.02, -4.59, 22.73], [-8.04, -9.32, 22.9], [-10.05, -7.67, 24.01], [-2.01, -2.43, 24.28], [-8.04, -5.81, 25.07], [-4.02, -0.58, 25.34], [-10.05, -8.95, 26.45], [-2.01, -3.65, 26.62], [-4.02, -2.25, 27.83], [-8.04, -6.59, 28.82], [-10.05, -5.21, 30.05], [-10.07, -9.91, 30.21], [-8.04, -8.27, 31.36], [-8.06, -3.04, 31.62], [-10.01, -6.47, 32.37], [-2.07, -1.13, 32.67], [-8.05, -9.52, 33.81], [-8.07, -4.29, 33.92], [-2.13, -2.74, 34.98], [-6.74, -7.84, 56.94], [-7.86, -6.44, 57.15], [-7.02, -4.98, 56.4], [-8.21, -3.49, 56.29], [-6.61, -5.48, 54.56], [-5.43, -6.96, 54.47], [-9.46, -4.43, 53.65], [-8.23, -5.98, 53.63], [-6.63, -7.97, 51.8], [-7.86, -6.43, 51.77], [-7.04, -4.96, 50.9], [-8.22, -3.47, 50.86], [-6.62, -5.48, 49.13], [-5.43, -6.97, 49.09], [-9.47, -4.43, 48.22], [-8.24, -5.97, 48.19], [-6.63, -7.97, 46.37], [-7.86, -6.43, 46.34], [-7.04, -4.96, 45.47], [-8.22, -3.47, 45.43], [-6.62, -5.48, 43.7], [-5.43, -6.97, 43.66], [-9.47, -4.43, 42.79], [-8.24, -5.97, 42.76], [-6.62, -7.99, 40.92], [-7.85, -6.44, 40.9], [-7.03, -4.96, 40.08], [-8.22, -3.49, 40.03], [-6.6, -5.5, 38.27], [-5.42, -6.99, 38.15], [-9.45, -4.44, 37.43], [-8.34, -5.86, 37.64], [-1.91, -3.83, 56.94], [-3.03, -2.43, 57.15], [-2.2, -0.97, 56.4], [-7.4, -9.5, 56.29], [-1.79, -1.47, 54.56], [-8.65, -2.95, 54.47], [-4.64, -0.42, 53.65], [-3.41, -1.98, 53.63], [-1.81, -3.96, 51.8], [-3.04, -2.42, 51.77], [-2.21, -0.96, 50.9], [-7.42, -9.49, 50.86], [-1.79, -1.47, 49.13], [-8.65, -2.96, 49.09], [-4.65, -0.42, 48.22], [-3.42, -1.96, 48.19], [-1.81, -3.96, 46.37], [-3.04, -2.42, 46.34], [-2.21, -0.96, 45.47], [-7.42, -9.49, 45.43], [-1.79, -1.47, 43.7], [-8.65, -2.96, 43.66], [-4.65, -0.42, 42.79], [-3.42, -1.96, 42.76], [-1.81, -3.98, 40.94], [-3.03, -2.43, 40.91], [-2.23, -0.95, 40.08], [-7.42, -9.49, 40.0], [-1.78, -1.48, 38.29], [-8.65, -2.97, 38.23], [-4.64, -0.45, 37.39], [-3.49, -1.87, 37.5], [-9.15, -9.85, 56.94], [-10.27, -8.44, 57.15], [-9.44, -6.98, 56.4], [-2.58, -5.49, 56.29], [-9.03, -7.49, 54.56], [-7.84, -8.97, 54.47], [-3.83, -6.44, 53.65], [-10.65, -7.99, 53.63], [-9.05, -9.98, 51.8], [-10.28, -8.44, 51.77], [-9.45, -6.97, 50.9], [-2.59, -5.48, 50.86], [-9.03, -7.48, 49.13], [-7.84, -8.97, 49.09], [-3.84, -6.43, 48.22], [-10.66, -7.97, 48.19], [-9.05, -9.98, 46.37], [-10.28, -8.44, 46.34], [-9.45, -6.97, 45.47], [-2.59, -5.48, 45.43], [-9.03, -7.48, 43.7], [-7.84, -8.97, 43.66], [-3.84, -6.43, 42.79], [-10.66, -7.97, 42.76], [-9.04, -9.99, 40.93], [-10.27, -8.44, 40.91], [-9.45, -6.97, 40.09], [-2.59, -5.49, 40.0], [-9.02, -7.51, 38.25], [-7.83, -9.01, 38.15], [-3.84, -6.42, 37.38], [-10.77, -7.84, 37.6], [-4.33, -5.84, 56.94], [-5.44, -4.43, 57.15], [-4.61, -2.98, 56.4], [-5.79, -1.48, 56.29], [-4.2, -3.48, 54.56], [-3.02, -4.96, 54.47], [-7.05, -2.43, 53.65], [-5.82, -3.98, 53.63], [-4.22, -5.97, 51.8], [-5.45, -4.43, 51.77], [-4.63, -2.96, 50.9], [-5.81, -1.47, 50.86], [-4.2, -3.47, 49.13], [-3.02, -4.96, 49.09], [-7.06, -2.42, 48.22], [-5.83, -3.97, 48.19], [-4.22, -5.97, 46.37], [-5.45, -4.43, 46.34], [-4.63, -2.96, 45.47], [-5.81, -1.47, 45.43], [-4.2, -3.47, 43.7], [-3.02, -4.96, 43.66], [-7.06, -2.42, 42.79], [-5.83, -3.97, 42.76], [-4.21, -5.98, 40.93], [-5.44, -4.43, 40.91], [-4.62, -2.95, 40.07], [-5.81, -1.47, 40.01], [-4.18, -3.48, 38.27], [-3.02, -4.98, 38.18], [-7.08, -2.41, 37.48], [-5.9, -3.87, 37.54], [-7.54, -1.83, 56.94], [-0.62, -0.42, 57.15], [-3.81, -8.99, 56.4], [-4.99, -7.5, 56.29], [-11.44, -9.49, 54.56], [-6.24, -0.95, 54.47], [-6.24, -8.44, 53.65], [-5.01, -9.99, 53.63], [-7.44, -1.96, 51.8], [-0.62, -0.42, 51.77], [-3.82, -8.97, 50.9], [-5.01, -7.48, 50.86], [-11.44, -9.48, 49.13], [-6.23, -0.95, 49.09], [-6.26, -8.44, 48.22], [-5.03, -9.98, 48.19], [-7.44, -1.96, 46.37], [-0.62, -0.42, 46.34], [-3.82, -8.97, 45.47], [-5.01, -7.48, 45.43], [-11.44, -9.48, 43.7], [-6.23, -0.95, 43.66], [-6.26, -8.44, 42.79], [-5.03, -9.98, 42.76], [-7.43, -1.97, 40.94], [-0.62, -0.42, 40.9], [-3.82, -8.97, 40.09], [-5.0, -7.49, 39.99], [-11.42, -9.49, 38.26], [-6.21, -0.96, 38.19], [-6.25, -8.45, 37.39], [-5.13, -9.86, 37.62]], "relaxed_positions_A": [[-6.03, -4.89, 6.85], [-8.04, -3.52, 8.05], [-4.03, -8.19, 8.26], [-6.04, -6.54, 9.39], [-6.04, -1.24, 9.7], [-4.02, -4.66, 10.41], [-8.05, -9.42, 10.72], [-6.04, -7.76, 11.84], [-6.03, -2.47, 12.02], [-8.04, -1.06, 13.23], [-4.02, -5.41, 14.22], [-6.03, -4.0, 15.42], [-6.03, -8.72, 15.6], [-4.02, -7.07, 16.71], [-4.02, -1.84, 16.98], [-6.03, -5.22, 17.77], [-6.03, -10.01, 18.04], [-4.02, -8.36, 19.14], [-4.02, -3.06, 19.32], [-6.03, -1.66, 20.53], [-6.03, -6.0, 21.52], [-8.04, -4.59, 22.73], [-4.02, -9.32, 22.9], [-6.03, -7.67, 24.01], [-6.03, -2.43, 24.28], [-4.02, -5.81, 25.07], [-8.04, -0.58, 25.34], [-6.03, -8.95, 26.45], [-6.03, -3.65, 26.62], [-8.04, -2.25, 27.83], [-4.02, -6.59, 28.82], [-6.05, -5.2, 30.02], [-6.02, -9.85, 30.11], [-4.07, -8.29, 31.26], [-4.0, -2.99, 31.44], [-6.04, -6.43, 32.38], [-6.03, -1.12, 32.54], [-4.04, -9.57, 33.75], [-3.99, -4.28, 33.71], [-5.97, -2.97, 34.99], [-2.01, -4.89, 6.85], [-4.02, -3.52, 8.05], [-8.05, -8.19, 8.26], [-10.06, -6.54, 9.39], [-2.02, -1.24, 9.7], [-8.05, -4.66, 10.41], [-4.03, -9.42, 10.72], [-10.06, -7.76, 11.84], [-2.01, -2.47, 12.02], [-4.02, -1.06, 13.23], [-8.04, -5.41, 14.22], [-2.01, -4.0, 15.42], [-10.05, -8.72, 15.6], [-8.04, -7.07, 16.71], [-8.04, -1.84, 16.98], [-10.05, -5.22, 17.77], [-10.05, -10.01, 18.04], [-8.04, -8.36, 19.14], [-8.04, -3.06, 19.32], [-2.01, -1.66, 20.53], [-10.05, -6.0, 21.52], [-4.02, -4.59, 22.73], [-8.04, -9.32, 22.9], [-10.05, -7.67, 24.01], [-2.01, -2.43, 24.28], [-8.04, -5.81, 25.07], [-4.02, -0.58, 25.34], [-10.05, -8.95, 26.45], [-2.01, -3.65, 26.62], [-4.02, -2.25, 27.83], [-8.04, -6.59, 28.82], [-10.06, -5.19, 30.07], [-10.05, -9.91, 30.17], [-8.02, -8.25, 31.33], [-8.06, -3.04, 31.59], [-10.04, -6.47, 32.37], [-2.05, -1.16, 32.66], [-8.06, -9.53, 33.77], [-8.03, -4.34, 33.85], [-2.11, -2.76, 34.98], [-6.75, -7.83, 56.96], [-7.86, -6.42, 57.17], [-7.03, -4.97, 56.42], [-8.21, -3.47, 56.31], [-6.62, -5.47, 54.57], [-5.44, -6.95, 54.49], [-9.47, -4.42, 53.67], [-8.24, -5.97, 53.65], [-6.64, -7.96, 51.81], [-7.87, -6.42, 51.78], [-7.05, -4.95, 50.91], [-8.23, -3.46, 50.87], [-6.62, -5.46, 49.15], [-5.44, -6.95, 49.11], [-9.48, -4.41, 48.24], [-8.25, -5.96, 48.21], [-6.64, -7.96, 46.38], [-7.87, -6.42, 46.35], [-7.05, -4.95, 45.48], [-8.23, -3.46, 45.44], [-6.62, -5.46, 43.72], [-5.44, -6.95, 43.68], [-9.48, -4.41, 42.81], [-8.25, -5.96, 42.78], [-6.63, -7.97, 40.94], [-7.86, -6.42, 40.92], [-7.04, -4.95, 40.09], [-8.23, -3.48, 40.05], [-6.59, -5.49, 38.28], [-5.41, -6.99, 38.16], [-9.45, -4.44, 37.45], [-8.33, -5.86, 37.63], [-1.92, -3.82, 56.96], [-3.04, -2.41, 57.17], [-2.2, -0.96, 56.42], [-7.41, -9.49, 56.31], [-1.8, -1.46, 54.57], [-8.66, -2.94, 54.49], [-4.64, -0.41, 53.67], [-3.41, -1.96, 53.65], [-1.82, -3.95, 51.81], [-3.05, -2.41, 51.78], [-2.22, -0.94, 50.91], [-7.43, -9.47, 50.87], [-1.8, -1.45, 49.15], [-8.65, -2.94, 49.11], [-4.65, -0.41, 48.24], [-3.42, -1.95, 48.21], [-1.82, -3.95, 46.38], [-3.05, -2.41, 46.35], [-2.22, -0.94, 45.48], [-7.43, -9.47, 45.44], [-1.8, -1.45, 43.72], [-8.65, -2.94, 43.68], [-4.65, -0.41, 42.81], [-3.42, -1.95, 42.78], [-1.82, -3.97, 40.95], [-3.04, -2.42, 40.93], [-2.23, -0.94, 40.09], [-7.43, -9.48, 40.02], [-1.78, -1.47, 38.3], [-8.65, -2.96, 38.24], [-4.64, -0.44, 37.41], [-3.49, -1.86, 37.51], [-9.16, -9.83, 56.96], [-10.28, -8.43, 57.17], [-9.44, -6.97, 56.42], [-2.58, -5.48, 56.31], [-9.03, -7.47, 54.57], [-7.85, -8.95, 54.49], [-3.84, -6.42, 53.67], [-10.65, -7.98, 53.65], [-9.05, -9.96, 51.81], [-10.28, -8.42, 51.78], [-9.46, -6.96, 50.91], [-2.6, -5.46, 50.87], [-9.04, -7.47, 49.15], [-7.85, -8.96, 49.11], [-3.85, -6.42, 48.24], [-10.66, -7.96, 48.21], [-9.05, -9.96, 46.38], [-10.28, -8.42, 46.35], [-9.46, -6.96, 45.48], [-2.6, -5.46, 45.44], [-9.04, -7.47, 43.72], [-7.85, -8.96, 43.68], [-3.85, -6.42, 42.81], [-10.66, -7.96, 42.78], [-9.04, -9.97, 40.95], [-10.28, -8.43, 40.92], [-9.46, -6.96, 40.09], [-2.6, -5.48, 40.02], [-9.01, -7.5, 38.27], [-7.83, -9.0, 38.16], [-3.83, -6.43, 37.4], [-10.76, -7.84, 37.6], [-4.33, -5.82, 56.96], [-5.45, -4.42, 57.17], [-4.62, -2.96, 56.42], [-5.8, -1.47, 56.31], [-4.21, -3.47, 54.57], [-3.03, -4.94, 54.49], [-7.06, -2.42, 53.67], [-5.83, -3.97, 53.65], [-4.23, -5.96, 51.81], [-5.46, -4.42, 51.78], [-4.63, -2.95, 50.91], [-5.82, -1.45, 50.87], [-4.21, -3.46, 49.15], [-3.02, -4.95, 49.11], [-7.07, -2.41, 48.24], [-5.84, -3.95, 48.21], [-4.23, -5.96, 46.38], [-5.46, -4.42, 46.35], [-4.63, -2.95, 45.48], [-5.82, -1.45, 45.44], [-4.21, -3.46, 43.72], [-3.02, -4.95, 43.68], [-7.07, -2.41, 42.81], [-5.84, -3.95, 42.78], [-4.22, -5.97, 40.94], [-5.44, -4.42, 40.92], [-4.63, -2.94, 40.08], [-5.81, -1.46, 40.03], [-4.18, -3.48, 38.29], [-3.01, -4.98, 38.18], [-7.08, -2.4, 37.51], [-5.9, -3.86, 37.54], [-7.55, -1.81, 56.96], [-0.63, -0.41, 57.17], [-3.81, -8.98, 56.42], [-5.0, -7.48, 56.31], [-11.45, -9.48, 54.57], [-6.24, -0.93, 54.49], [-6.25, -8.43, 53.67], [-5.02, -9.98, 53.65], [-7.45, -1.95, 51.81], [-0.63, -0.41, 51.78], [-3.83, -8.96, 50.91], [-5.01, -7.47, 50.87], [-11.45, -9.47, 49.15], [-6.24, -0.94, 49.11], [-6.26, -8.42, 48.24], [-5.03, -9.97, 48.21], [-7.45, -1.95, 46.38], [-0.63, -0.41, 46.35], [-3.83, -8.96, 45.48], [-5.01, -7.47, 45.44], [-11.45, -9.47, 43.72], [-6.24, -0.94, 43.68], [-6.26, -8.42, 42.81], [-5.03, -9.97, 42.78], [-7.44, -1.95, 40.95], [-0.63, -0.41, 40.92], [-3.83, -8.95, 40.09], [-5.01, -7.47, 40.01], [-11.42, -9.49, 38.28], [-6.21, -0.95, 38.21], [-6.24, -8.45, 37.41], [-5.12, -9.87, 37.6]], "largest_force_eV_per_A": 0.034}, "run_times": ["structure search with the learned potential PET-MAD and D3 (240 atoms): 598 s on 16 vCPUs (AMD EPYC).", "r²SCAN+rVV10 potentials and edges of a bulk crystal in our DFT code, 2 runs (8 to 10 atoms): 5 to 6 s each on 16 vCPUs (AMD EPYC).", "HSE06 band edges of a bulk crystal in our DFT code, 2 runs (8 to 10 atoms): 7 to 19 s each on 16 vCPUs (AMD EPYC).", "r²SCAN+rVV10 relaxation of a slab in our DFT code, 3 runs (80 to 240 atoms): 62 to 1,505 s each on 16 vCPUs (AMD EPYC, Intel Xeon).", "r²SCAN+rVV10 single point of a slab in our DFT code, 3 runs (80 to 240 atoms): 68 to 594 s each on 16 vCPUs (AMD EPYC, Intel Xeon)."]}